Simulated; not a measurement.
{"material": "P4/nmm NdSF(001) on Pbam PbZrO₃(100)", "family": "junctions of semiconductors and insulators", "design": {"substrate": "PbZrO3", "film": "NdSF", "fit": 1}, "method": "One abrupt interface between two stoichiometric slabs in vacuum, at 0 K, with the film strained to the substrate. Indices are on the axes of each space group's standard setting. Each crystal was relaxed beforehand in r²SCAN+rVV10 in VASP. The learned potential PET-MAD ranked its faces and endings, and with D3 chose the arrangement, and but for magnetic metals and some other magnets set the film's thinning and inner displacements and each slab's far face, which DFT holds as they are. r²SCAN+rVV10 in our DFT code (PAW, 480 eV, dipole correction) relaxed up to 6 Å on each side of the interface, and the same atoms of each slab alone, for up to three pairs of endings. The values are those of the pair with the highest work of separation less the cost of its two cuts, which is the potential's less what the bare slabs gain in DFT. Band edges are those of the unstrained bulk crystals in HSE06, plus any spin–orbit shift from r²SCAN in VASP, lined up by the atoms' potentials in each slab's middle, and followed to the interface along any field there.", "check_against_measurements": {"summary": "The valence offsets were compared with published measurements on 103 pairs, whatever face was measured, and the conduction offsets on 40, many of them derived from measured gaps. They were 0.91 and 0.93 eV off (root mean square). Half of the valence offsets were within 0.38 eV, but 19 missed by over 1 eV, and the worst by 3.9 eV. Sorted afterwards, those with a face that is said to be made neutral by a partly filled plane, or with a warning of a field, did no better than predicting no change, and those with a gap of over 6 eV were about 1.2 eV off. The work and the dipole are unchecked. About a fifth of the library was added after this comparison: most of its magnets, ordered alloys and semimetals, every crystal of over 24 atoms, and those with Pr, Nd or a noble gas.", "properties": {"valence offset": {"bar": "missed, with a mean error in a change of 0.92 eV, against a bar of 0.35 and 1.76 for predicting no change", "least_change_taken_as_resolved": "0.95 eV"}, "conduction offset": {"bar": "missed, with a mean error in a change of 0.70 eV, against a bar of 0.35 and 1.42 for predicting no change", "least_change_taken_as_resolved": "0.95 eV"}}}, "warnings": ["The 4f electrons of Nd are held in the core, as for a trivalent atom, by pslibrary's PAW files with an added f projector that was set by agreement with VASP.", "Only those faces of PbZrO₃ that have small cells were tried, so it may have one of lower energy.", "In real NdSF, 4f levels can lie inside this gap, which may then be narrower, and neither code has them.", "Nothing tests how far the two crystals would react in time, or whether this interface could be grown. Other faces, endings or oxygen contents can give very different values."], "caution": "Some of these results are doubtful; see the notes after them.", "substrate": {"formula": "PbZrO3", "space_group": "Pbam", "lattice_lengths_A": [5.88, 11.804, 8.193], "face": "(100)", "cells_in_the_ending": 1, "outer_planes_before_relaxing": "O₂, Pb₂Zr₂ at 0.4 Å, O₆ at 1.7 Å, O₂ at 1.9 Å (the cut goes through a plane of Pb₃Zr₄O₃, and leaves it partly filled, with Pb₂Zr₂O)", "on_the_relaxed_bare_face": "each element's outermost atom lies at a depth of 0.0 Å for O, 0.6 Å for Zr and 0.8 Å for Pb", "hse06_gap_eV": 3.53, "r2scan_rvv10_gap_without_spin_orbit_coupling_eV": 3.12, "spin_orbit_coupling_included": true, "bare_ionisation_energy_eV": 5.25, "bare_electron_affinity_eV": 1.72}, "film": {"formula": "NdSF", "space_group": "P4/nmm", "lattice_lengths_A": [3.932, 3.932, 6.899], "face": "(001)", "cells_in_the_ending": 1, "outer_planes_before_relaxing": "S, Nd at 0.9 Å, F₂ at 2.4 Å", "on_the_relaxed_bare_face": "each element's outermost atom lies at a depth of 0.0 Å for S, 0.9 Å for Nd and 2.4 Å for F", "note": "The lattice lengths are the unstrained crystal's, and the bare levels the strained film's.", "hse06_gap_eV": 2.05, "r2scan_rvv10_gap_without_spin_orbit_coupling_eV": 1.61, "spin_orbit_coupling_included": true, "bare_ionisation_energy_eV": 6.89, "bare_electron_affinity_eV": 4.83}, "fit": "6 cells of NdSF(001) on 1 of PbZrO₃(100), with [100] along [001], in 96.7 Å² and 248 atoms; the film is strained by +4.2% and +0.1% in the plane and −2.2% along its normal", "values": {"valence_offset_eV": -0.76, "conduction_offset_eV": -2.24, "work_of_separation_J_per_m2": 0.97, "shortest_distance_across_A": 2.31, "interface_dipole_eV": 0.88, "alignment": "staggered (type II), with the lower conduction edge in NdSF and the higher valence edge in PbZrO₃"}, "standard_errors": {"work_of_separation_J_per_m2": 0.02, "valence_offset_eV": 0.06, "conduction_offset_eV": 0.06, "interface_dipole_eV": 0.06}, "definitions": {"valence_offset_eV": "The film's valence edge less the substrate's.", "conduction_offset_eV": "The film's conduction edge less the substrate's.", "work_of_separation_J_per_m2": "The energy to part the interface into two relaxed slabs, with the film still strained.", "shortest_distance_across_A": "The shortest distance between an atom of the substrate and one of the film.", "interface_dipole_eV": "How far joining raises the film's levels against the substrate's, from where a common vacuum level puts them.", "standard_errors": "Rough allowances for tied endings, a field in a slab, charge in r²SCAN's bands or a semimetal's gap on the k-mesh. They aren't statistical, and leave out the method's own error."}, "search": ["the learned potential PET-MAD, with D3's dispersion, relaxed 32 placings of 2 pairs of endings, and has a work of separation of 0.94 J/m² for this one", "PbZrO₃ ends, before relaxing and in one cell of its face, in O₂, Pb₂Zr₂ at 0.4 Å, O₆ at 1.7 Å, O₂ at 1.9 Å (the cut goes through a plane of Pb₃Zr₄O₃, and leaves it partly filled, with Pb₂Zr₂O)", "NdSF ends, before relaxing and in one cell of its face, in S, Nd at 0.9 Å, F₂ at 2.4 Å", "the potential has no spin, and was given La in place of Nd"], "other_endings": ["in the same DFT with PbZrO₃ ending in PbO₂, PbZr₂ at 0.4 Å, O₆ at 1.7 Å, O₂ at 1.9 Å (the cut goes through a plane of Pb₂Zr₄O₂, and leaves it partly filled, with PbZr₂O₂), which ranks 0.03 J/m² behind: valence offset −0.63 eV, conduction offset −2.11 eV, dipole +0.76 eV and work of separation 0.94 J/m², with a bare ionisation energy of 5.50 eV for PbZrO₃ and Nd–O nearest across (its joined cell's furthest atom, of Pb, moved 0.92 Å)", "another pair of endings ties with the first, in this ranking or in the potential's alone, so its values could have come first"], "bonding": "shortest distance across 2.31 Å (Nd–O, the film's atom first); contacts within 1.17 times their covalent radii and 0.7 Å of both atoms' shortest: Nd–O 2.1 per nm² at 2.31–2.34 Å, S–Zr 4.1 per nm² at 2.88–3.09 Å, Nd–Pb 2.1 per nm² at 3.49–3.58 Å", "structure": {"cell_A": [[8.193, 0.0, 0.0], [0.0, 11.804, 0.0], [0.0, 0.0, 56.0]], "symbols": "O O Zr Zr Pb Pb O O O O O O O O O Pb Pb O Zr Zr Zr Zr O Pb Pb O O O O O O O O O O Pb Pb O Zr Zr Zr Zr O Pb Pb O O O O O O O O O O Pb Pb O Zr Zr Zr Zr O Pb Pb O O O O O O O O O O Pb Pb O Zr Zr Zr Zr O Pb Pb O O O O O O O O O O Pb Pb O Zr Zr Zr Zr O Pb Pb O O O O O O O O O O Pb Pb O Zr Zr Zr Zr O Pb Pb O O O O O O O O O Pb Pb Zr Zr O O S Nd F F Nd S S Nd F F Nd S S Nd F F Nd S S Nd F F Nd S S Nd F F Nd S S Nd F F Nd S S Nd F F Nd S S Nd F F Nd S S Nd F F Nd S S Nd F F Nd S S Nd F F Nd S S Nd F F Nd S S Nd F F Nd S S Nd F F Nd S S Nd F F Nd S S Nd F F Nd S S Nd F F Nd S S Nd F F Nd S", "substrate_atoms": 140, "positions_from_the_learned_potential_A": [[0.01, 1.43, 7.06], [4.1, 1.38, 7.13], [2.07, 1.3, 7.68], [6.13, 1.26, 7.67], [8.16, 4.05, 7.82], [4.18, 4.57, 7.88], [1.9, 2.95, 8.69], [6.3, 2.93, 8.65], [5.84, 5.67, 8.84], [2.52, 5.72, 8.86], [6.1, 11.78, 9.04], [2.06, 11.71, 8.95], [6.6, 8.8, 9.15], [1.73, 8.58, 9.37], [0.02, 4.57, 10.04], [3.66, 7.38, 10.01], [8.13, 7.49, 8.53], [4.12, 3.99, 10.26], [6.16, 10.19, 10.43], [1.99, 10.26, 10.45], [6.13, 4.52, 10.52], [2.07, 4.44, 10.49], [4.07, 9.98, 10.6], [8.17, 1.46, 10.76], [4.15, 1.39, 10.8], [8.19, 10.74, 10.87], [6.38, 2.8, 11.71], [1.81, 2.85, 11.76], [2.43, 0.03, 11.92], [5.75, 0.02, 11.93], [2.3, 5.98, 11.8], [5.98, 5.85, 11.97], [1.86, 9.05, 12.21], [6.35, 9.03, 12.18], [0.0, 1.11, 13.1], [4.1, 10.35, 13.11], [0.0, 10.28, 13.16], [4.1, 1.86, 13.24], [2.05, 7.37, 13.35], [6.14, 7.37, 13.35], [2.05, 1.47, 13.45], [6.14, 1.47, 13.45], [4.1, 7.76, 13.55], [0.0, 4.38, 13.63], [4.1, 4.45, 13.68], [0.0, 7.01, 13.69], [1.79, 3.09, 14.68], [6.41, 3.09, 14.68], [5.75, 5.9, 14.87], [2.44, 5.9, 14.87], [5.96, 0.0, 14.87], [2.23, 0.0, 14.87], [6.41, 8.72, 15.05], [1.79, 8.72, 15.05], [0.0, 4.79, 16.04], [4.1, 7.35, 16.05], [0.0, 7.42, 16.1], [4.1, 4.04, 16.18], [6.14, 10.34, 16.29], [2.05, 10.34, 16.29], [6.14, 4.43, 16.39], [2.05, 4.43, 16.39], [4.1, 9.95, 16.49], [0.0, 1.52, 16.57], [4.1, 1.45, 16.62], [0.0, 10.69, 16.63], [6.41, 2.82, 17.62], [1.79, 2.82, 17.62], [2.44, 0.0, 17.81], [5.75, 0.0, 17.81], [2.23, 5.9, 17.81], [5.96, 5.9, 17.81], [1.79, 8.99, 17.99], [6.41, 8.99, 17.99], [0.0, 1.11, 18.98], [4.1, 10.35, 18.99], [0.0, 10.28, 19.04], [4.1, 1.86, 19.12], [2.05, 7.37, 19.23], [6.14, 7.37, 19.23], [2.05, 1.47, 19.33], [6.14, 1.47, 19.33], [4.1, 7.76, 19.43], [0.0, 4.38, 19.51], [4.1, 4.45, 19.56], [0.0, 7.01, 19.57], [1.79, 3.09, 20.56], [6.41, 3.09, 20.56], [5.75, 5.9, 20.75], [2.44, 5.9, 20.75], [5.96, 0.0, 20.75], [2.23, 0.0, 20.75], [6.41, 8.72, 20.93], [1.79, 8.72, 20.93], [0.0, 4.79, 21.92], [4.1, 7.35, 21.93], [0.0, 7.42, 21.98], [4.1, 4.04, 22.06], [6.14, 10.34, 22.17], [2.05, 10.34, 22.17], [6.14, 4.43, 22.27], [2.05, 4.43, 22.27], [4.1, 9.95, 22.37], [8.15, 1.53, 22.46], [4.05, 1.48, 22.55], [8.19, 10.66, 22.47], [6.36, 2.81, 23.49], [1.87, 2.75, 23.4], [2.4, 11.77, 23.69], [5.75, 11.79, 23.67], [2.33, 5.82, 23.8], [5.97, 5.98, 23.59], [1.84, 8.95, 23.83], [6.38, 9.01, 23.88], [8.16, 1.07, 24.76], [4.14, 10.43, 24.81], [8.17, 10.32, 24.86], [4.05, 1.78, 25.01], [2.08, 7.38, 25.12], [6.17, 7.3, 25.07], [1.95, 1.5, 25.2], [6.12, 1.58, 25.22], [4.15, 7.8, 25.42], [7.94, 4.31, 27.09], [3.52, 4.36, 25.62], [0.04, 7.2, 25.45], [1.68, 3.18, 26.25], [6.48, 2.87, 26.63], [5.98, 6.11, 26.73], [2.47, 6.09, 26.73], [6.08, 11.72, 26.52], [2.09, 0.0, 26.62], [6.45, 8.87, 26.9], [1.83, 8.86, 26.86], [4.23, 7.15, 27.68], [8.17, 7.58, 27.72], [6.18, 10.51, 27.98], [2.08, 10.47, 27.98], [4.14, 10.34, 28.6], [0.05, 10.4, 28.67], [0.07, 2.58, 48.94], [6.21, 0.61, 48.03], [6.21, 2.58, 46.42], [0.07, 0.61, 46.39], [0.06, 2.58, 44.79], [6.21, 0.61, 43.94], [0.06, 2.58, 41.89], [6.21, 0.61, 41.08], [6.2, 2.58, 39.55], [0.06, 0.61, 39.54], [0.06, 2.58, 38.0], [6.21, 0.61, 37.2], [0.06, 2.58, 35.14], [6.2, 0.61, 34.29], [6.21, 2.58, 32.65], [0.06, 0.66, 32.64], [0.07, 2.6, 31.07], [6.19, 0.64, 30.08], [0.07, 10.45, 48.94], [6.21, 8.48, 48.03], [6.21, 10.45, 46.42], [0.07, 8.48, 46.39], [0.06, 10.45, 44.79], [6.21, 8.48, 43.94], [0.06, 10.45, 41.89], [6.21, 8.48, 41.08], [6.2, 10.45, 39.55], [0.06, 8.48, 39.54], [0.06, 10.45, 38.0], [6.21, 8.48, 37.2], [0.06, 10.45, 35.14], [6.21, 8.49, 34.31], [6.2, 10.47, 32.69], [0.07, 8.46, 32.7], [0.06, 10.46, 31.04], [6.21, 8.46, 30.24], [0.07, 6.51, 48.94], [6.21, 4.54, 48.03], [6.21, 6.51, 46.42], [0.07, 4.55, 46.39], [0.06, 6.51, 44.79], [6.21, 4.55, 43.94], [0.06, 6.52, 41.89], [6.21, 4.55, 41.08], [6.2, 6.52, 39.55], [0.06, 4.55, 39.54], [0.06, 6.52, 38.0], [6.21, 4.55, 37.2], [0.06, 6.52, 35.14], [6.21, 4.54, 34.33], [6.21, 6.49, 32.7], [0.07, 4.52, 32.68], [0.07, 6.49, 31.16], [6.24, 4.56, 30.12], [4.16, 2.58, 48.94], [2.12, 0.61, 48.03], [2.12, 2.58, 46.42], [4.16, 0.61, 46.39], [4.16, 2.58, 44.79], [2.11, 0.61, 43.94], [4.16, 2.58, 41.89], [2.11, 0.61, 41.08], [2.11, 2.58, 39.55], [4.16, 0.61, 39.54], [4.16, 2.58, 38.0], [2.11, 0.61, 37.2], [4.16, 2.58, 35.14], [2.12, 0.61, 34.29], [2.11, 2.58, 32.66], [4.16, 0.66, 32.63], [4.17, 2.6, 31.01], [2.11, 0.64, 30.09], [4.16, 10.45, 48.94], [2.12, 8.48, 48.03], [2.12, 10.45, 46.42], [4.16, 8.48, 46.39], [4.16, 10.45, 44.79], [2.11, 8.48, 43.94], [4.16, 10.45, 41.89], [2.11, 8.48, 41.08], [2.11, 10.45, 39.55], [4.16, 8.48, 39.54], [4.16, 10.45, 38.0], [2.11, 8.48, 37.2], [4.16, 10.45, 35.14], [2.11, 8.49, 34.31], [2.11, 10.47, 32.69], [4.16, 8.46, 32.68], [4.15, 10.45, 31.02], [2.1, 8.46, 30.23], [4.16, 6.51, 48.94], [2.12, 4.54, 48.03], [2.12, 6.51, 46.42], [4.16, 4.55, 46.39], [4.16, 6.51, 44.79], [2.11, 4.55, 43.94], [4.16, 6.52, 41.89], [2.11, 4.55, 41.08], [2.11, 6.52, 39.55], [4.16, 4.55, 39.54], [4.16, 6.52, 38.0], [2.11, 4.55, 37.2], [4.16, 6.52, 35.14], [2.12, 4.53, 34.33], [2.12, 6.49, 32.71], [4.17, 4.52, 32.66], [4.16, 6.5, 31.14], [2.11, 4.55, 30.13]], "relaxed_positions_A": [[0.01, 1.43, 7.06], [4.1, 1.38, 7.13], [2.07, 1.3, 7.68], [6.13, 1.26, 7.67], [8.16, 4.05, 7.82], [4.18, 4.57, 7.88], [1.9, 2.95, 8.69], [6.3, 2.93, 8.65], [5.84, 5.67, 8.84], [2.52, 5.72, 8.86], [6.1, 11.78, 9.04], [2.06, 11.71, 8.95], [6.6, 8.8, 9.15], [1.73, 8.58, 9.37], [0.02, 4.57, 10.04], [3.66, 7.38, 10.01], [8.13, 7.49, 8.53], [4.12, 3.99, 10.26], [6.16, 10.19, 10.43], [1.99, 10.26, 10.45], [6.13, 4.52, 10.52], [2.07, 4.44, 10.49], [4.07, 9.98, 10.6], [8.17, 1.46, 10.76], [4.15, 1.39, 10.8], [8.19, 10.74, 10.87], [6.38, 2.8, 11.71], [1.81, 2.85, 11.76], [2.43, 0.03, 11.92], [5.75, 0.02, 11.93], [2.3, 5.98, 11.8], [5.98, 5.85, 11.97], [1.86, 9.05, 12.21], [6.35, 9.03, 12.18], [0.0, 1.11, 13.1], [4.1, 10.35, 13.11], [0.0, 10.28, 13.16], [4.1, 1.86, 13.24], [2.05, 7.37, 13.35], [6.14, 7.37, 13.35], [2.05, 1.47, 13.45], [6.14, 1.47, 13.45], [4.1, 7.76, 13.55], [0.0, 4.38, 13.63], [4.1, 4.45, 13.68], [0.0, 7.01, 13.69], [1.79, 3.09, 14.68], [6.41, 3.09, 14.68], [5.75, 5.9, 14.87], [2.44, 5.9, 14.87], [5.96, 0.0, 14.87], [2.23, 0.0, 14.87], [6.41, 8.72, 15.05], [1.79, 8.72, 15.05], [0.0, 4.79, 16.04], [4.1, 7.35, 16.05], [0.0, 7.42, 16.1], [4.1, 4.04, 16.18], [6.14, 10.34, 16.29], [2.05, 10.34, 16.29], [6.14, 4.43, 16.39], [2.05, 4.43, 16.39], [4.1, 9.95, 16.49], [0.0, 1.52, 16.57], [4.1, 1.45, 16.62], [0.0, 10.69, 16.63], [6.41, 2.82, 17.62], [1.79, 2.82, 17.62], [2.44, 0.0, 17.81], [5.75, 0.0, 17.81], [2.23, 5.9, 17.81], [5.96, 5.9, 17.81], [1.79, 8.99, 17.99], [6.41, 8.99, 17.99], [0.0, 1.11, 18.98], [4.1, 10.35, 18.99], [0.0, 10.28, 19.04], [4.1, 1.86, 19.12], [2.05, 7.37, 19.23], [6.14, 7.37, 19.23], [2.05, 1.47, 19.33], [6.14, 1.47, 19.33], [4.1, 7.76, 19.43], [0.0, 4.38, 19.51], [4.1, 4.45, 19.56], [0.0, 7.01, 19.57], [1.79, 3.09, 20.56], [6.41, 3.09, 20.56], [5.75, 5.9, 20.75], [2.44, 5.9, 20.75], [5.96, 0.0, 20.75], [2.23, 0.0, 20.75], [6.41, 8.72, 20.93], [1.79, 8.72, 20.93], [0.0, 4.79, 21.92], [4.1, 7.35, 21.93], [0.0, 7.42, 21.98], [4.1, 4.04, 22.06], [6.14, 10.34, 22.17], [2.05, 10.34, 22.17], [6.14, 4.43, 22.27], [2.05, 4.43, 22.27], [4.1, 9.95, 22.37], [8.17, 1.52, 22.42], [4.07, 1.49, 22.53], [8.19, 10.64, 22.5], [6.35, 2.77, 23.44], [1.87, 2.74, 23.4], [2.42, 11.76, 23.7], [5.75, 11.76, 23.69], [2.33, 5.81, 23.82], [5.95, 5.96, 23.63], [1.87, 8.94, 23.87], [6.37, 9.0, 23.91], [8.17, 1.04, 24.74], [4.14, 10.43, 24.8], [8.17, 10.32, 24.87], [4.06, 1.79, 25.01], [2.08, 7.37, 25.13], [6.15, 7.3, 25.06], [1.96, 1.48, 25.18], [6.14, 1.58, 25.19], [4.16, 7.79, 25.47], [8.07, 4.31, 27.08], [3.55, 4.36, 25.56], [0.04, 7.21, 25.49], [1.71, 3.19, 26.22], [6.58, 2.96, 26.49], [6.05, 6.19, 26.81], [2.49, 6.06, 26.73], [6.08, 11.77, 26.57], [2.08, -0.0, 26.64], [6.46, 8.93, 26.95], [1.82, 8.86, 26.92], [4.2, 7.11, 27.69], [8.07, 7.53, 27.72], [6.17, 10.56, 28.02], [2.06, 10.47, 28.0], [4.13, 10.4, 28.68], [0.04, 10.47, 28.74], [0.06, 2.61, 48.77], [6.2, 0.64, 47.87], [6.2, 2.61, 46.25], [0.06, 0.64, 46.22], [0.05, 2.61, 44.62], [6.2, 0.65, 43.78], [0.05, 2.62, 41.72], [6.2, 0.65, 40.91], [6.2, 2.62, 39.38], [0.05, 0.65, 39.37], [0.05, 2.62, 37.84], [6.2, 0.65, 37.03], [0.05, 2.62, 34.98], [6.19, 0.64, 34.16], [6.19, 2.61, 32.62], [0.05, 0.69, 32.59], [0.06, 2.63, 31.11], [6.18, 0.7, 30.14], [0.06, 10.48, 48.77], [6.2, 8.51, 47.87], [6.2, 10.48, 46.25], [0.06, 8.51, 46.22], [0.05, 10.48, 44.62], [6.2, 8.52, 43.78], [0.05, 10.48, 41.72], [6.2, 8.52, 40.91], [6.2, 10.48, 39.38], [0.05, 8.52, 39.37], [0.05, 10.48, 37.84], [6.2, 8.52, 37.03], [0.05, 10.48, 34.98], [6.19, 8.53, 34.15], [6.19, 10.52, 32.64], [0.05, 8.5, 32.64], [0.05, 10.5, 31.04], [6.2, 8.49, 30.31], [0.06, 6.55, 48.77], [6.2, 4.58, 47.87], [6.2, 6.54, 46.25], [0.06, 4.58, 46.22], [0.05, 6.55, 44.62], [6.2, 4.58, 43.78], [0.05, 6.55, 41.72], [6.2, 4.58, 40.91], [6.2, 6.55, 39.38], [0.05, 4.58, 39.37], [0.05, 6.55, 37.84], [6.2, 4.58, 37.03], [0.05, 6.55, 34.98], [6.19, 4.58, 34.19], [6.19, 6.52, 32.66], [0.05, 4.57, 32.63], [0.06, 6.54, 31.15], [6.22, 4.6, 30.17], [4.15, 2.61, 48.77], [2.11, 0.64, 47.87], [2.11, 2.61, 46.25], [4.15, 0.64, 46.22], [4.15, 2.61, 44.62], [2.1, 0.65, 43.78], [4.15, 2.62, 41.72], [2.1, 0.65, 40.91], [2.1, 2.62, 39.38], [4.15, 0.65, 39.37], [4.15, 2.62, 37.84], [2.1, 0.65, 37.03], [4.15, 2.62, 34.98], [2.1, 0.64, 34.16], [2.1, 2.61, 32.63], [4.15, 0.69, 32.58], [4.14, 2.63, 31.08], [2.1, 0.71, 30.15], [4.15, 10.48, 48.77], [2.11, 8.51, 47.87], [2.11, 10.48, 46.25], [4.15, 8.51, 46.22], [4.15, 10.48, 44.62], [2.1, 8.52, 43.78], [4.15, 10.48, 41.72], [2.1, 8.52, 40.91], [2.1, 10.48, 39.38], [4.15, 8.52, 39.37], [4.15, 10.48, 37.84], [2.1, 8.52, 37.03], [4.15, 10.48, 34.98], [2.1, 8.53, 34.15], [2.1, 10.52, 32.64], [4.14, 8.5, 32.63], [4.13, 10.5, 31.01], [2.08, 8.49, 30.29], [4.15, 6.55, 48.77], [2.11, 4.58, 47.87], [2.11, 6.54, 46.25], [4.15, 4.58, 46.22], [4.15, 6.55, 44.62], [2.1, 4.58, 43.78], [4.15, 6.55, 41.72], [2.1, 4.58, 40.91], [2.1, 6.55, 39.38], [4.15, 4.58, 39.37], [4.15, 6.55, 37.84], [2.1, 4.58, 37.03], [4.15, 6.55, 34.98], [2.1, 4.58, 34.19], [2.1, 6.53, 32.66], [4.15, 4.56, 32.61], [4.15, 6.54, 31.14], [2.09, 4.59, 30.18]], "largest_force_eV_per_A": 0.051}, "notes_on_the_results": {"warnings": ["PbZrO₃'s bare levels, and so the dipole, are those of its partly filled plane, and may be far from a real surface's. So may the line-up, where the crystals hardly bond.", "The joined cell has rearranged, moving an atom of Pb in PbZrO₃ by 1.7 Å, and another search could end elsewhere.", "Alone, the slab of PbZrO₃ has rearranged, moving an atom of Pb by 1.7 Å, much as in the joined cell. Its bare levels are that slab's, and the work is measured against it."]}, "run_times": ["structure search with the learned potential PET-MAD and D3 (248 atoms): 789 s on 16 vCPUs (AMD EPYC).", "r²SCAN+rVV10 potentials and edges of a bulk crystal in our DFT code, 2 runs (6 to 40 atoms): 4 to 16 s each on 16 vCPUs (AMD EPYC, Intel Xeon).", "HSE06 band edges of a bulk crystal in our DFT code (40 atoms): 50 s on 60 vCPUs (AMD EPYC).", "HSE06 band edges of a bulk crystal in our DFT code (6 atoms): 16 s on 16 vCPUs (AMD EPYC).", "r²SCAN+rVV10 relaxation of a slab in our DFT code, 5 runs (108 to 248 atoms): 105 to 1,081 s each on 16 vCPUs (AMD EPYC).", "r²SCAN+rVV10 single point of a slab in our DFT code, 2 runs (248 atoms): 225 to 264 s each on 60 vCPUs (AMD EPYC).", "r²SCAN+rVV10 single point of a slab in our DFT code, 3 runs (108 to 140 atoms): 100 to 178 s each on 16 vCPUs (AMD EPYC, Intel Xeon)."]}